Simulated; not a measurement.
{"series": "Single impacts of He at 25 eV on monoclinic HfO₂(-111), along the normal, aimed at point 1 of an evenly scattered sequence", "what_changes": "the surface's ending or coverage, and with it the atoms at the aim", "about": "These values are gathered from the members' own records, and the series may have further members that aren't given here. A pair of members is compared in the methods that have both. The methods disagree on it if two put it in opposite orders, each by more than any stated margin, and it's otherwise too close to tell if one is within that margin. Signs are counted likewise. A percentage is null where the mean size is within the margin. Agreement between methods doesn't show that they're right.", "quantities": [{"quantity": "the projectile's greatest depth beneath the top layer of Hf atoms, in Å", "methods_and_checks": ["Each value is from one trajectory of a neutral atom into a slab at rest, by Born–Oppenheimer dynamics in VASP in the functional that is named. It hasn't been checked against measurements. That layer's height is the one above which the slab at rest has about one such atom per 30 Å²."], "members": [{"member": "bare monoclinic HfO₂(-111)", "note": "Its highest Hf, which is bonded to 6 O, lies 0.3 Å above that layer, and its highest atom of any kind 1.2 Å. Its own record lists a doubt.", "r²SCAN": 2.3}, {"member": "fluorinated monoclinic HfO₂(-111), with 18.3 F per nm²", "note": "Its highest Hf, which is bonded to 3 O and 5 F, lies 0.3 Å above that layer, and its highest atom of any kind 2.1 Å. Its own record lists a doubt.", "r²SCAN": 6.18}]}, {"quantity": "the greatest kinetic energy of any of the slab's atoms, in eV", "methods_and_checks": ["Each value is from one trajectory of a neutral atom into a slab at rest, by Born–Oppenheimer dynamics in VASP in the functional that is named. It hasn't been checked against measurements."], "members": [{"member": "bare monoclinic HfO₂(-111)", "note": "Its own record lists a doubt.", "r²SCAN": 3.18}, {"member": "fluorinated monoclinic HfO₂(-111), with 18.3 F per nm²", "note": "Its own record lists a doubt.", "r²SCAN": 3.24}]}, {"quantity": "the potential energy at the step with the greatest force on the projectile, in eV", "methods_and_checks": ["Single points in VASP on structures from one r²SCAN trajectory for each member, counted from the slab at rest and the projectile far away. All the methods share those structures, and what an impact leaves is partly chance, so their agreement doesn't make a jump between members a trend. No such energy has been checked against a measurement."], "members": [{"member": "bare monoclinic HfO₂(-111)", "note": "Its own record lists a doubt.", "r²SCAN": 16.11, "r²SCAN+rVV10": 16.05, "PBEsol": 15.53, "RPBE": 16.53}, {"member": "fluorinated monoclinic HfO₂(-111), with 18.3 F per nm²", "note": "Its own record lists a doubt.", "r²SCAN": 16.81, "r²SCAN+rVV10": 16.74, "PBEsol": 16.03, "RPBE": 17.14}], "agreement": {"margin": 0.2, "all methods": {"on_each_member's_sign": {"agree": 2, "disagree": 0}, "on_each_pair's_order": {"agree": 1, "disagree": 0}}, "r²SCAN+rVV10 against r²SCAN": {"on_each_member's_sign": {"agree": 2, "disagree": 0}, "on_each_pair's_order": {"agree": 1, "disagree": 0}, "mean_difference": -0.065, "mean_absolute_difference_as_percent_of_the_mean_size": 0.4, "mean_absolute_difference_in_changes_between_members_as_percent_of_their_mean_size": 1.4}, "PBEsol against r²SCAN": {"on_each_member's_sign": {"agree": 2, "disagree": 0}, "on_each_pair's_order": {"agree": 1, "disagree": 0}, "mean_difference": -0.68, "mean_absolute_difference_as_percent_of_the_mean_size": 4.1, "mean_absolute_difference_in_changes_between_members_as_percent_of_their_mean_size": 28.6}, "RPBE against r²SCAN": {"on_each_member's_sign": {"agree": 2, "disagree": 0}, "on_each_pair's_order": {"agree": 1, "disagree": 0}, "mean_difference": 0.375, "mean_absolute_difference_as_percent_of_the_mean_size": 2.3, "mean_absolute_difference_in_changes_between_members_as_percent_of_their_mean_size": 12.9}}}, {"quantity": "the lasting energy of the relaxed slab and of all that left it, in eV", "methods_and_checks": ["Single points in VASP on structures from one r²SCAN trajectory for each member, counted from the slab at rest and the projectile far away. All the methods share those structures, and what an impact leaves is partly chance, so their agreement doesn't make a jump between members a trend. No such energy has been checked against a measurement. The periodic cells are small, which can change what leaves and the damage. Such cells were tested against much larger ones with Ar, on a learned potential. Where either cell lost an atom off its top, both lost as many in about 70%. The counts of broken bonds differed by 28% of their mean. Bonds are judged by distance."], "members": [{"member": "bare monoclinic HfO₂(-111)", "note": "Its own record lists a doubt.", "r²SCAN": 1.12, "r²SCAN+rVV10": 1.07, "PBEsol": 1.03, "RPBE": 1.31}, {"member": "fluorinated monoclinic HfO₂(-111), with 18.3 F per nm²", "note": "Its own record lists a doubt.", "r²SCAN": 1.79, "r²SCAN+rVV10": 1.76, "PBEsol": 1.71, "RPBE": 1.88}], "agreement": {"margin": 0.3, "all methods": {"on_each_member's_sign": {"agree": 2, "disagree": 0}, "on_each_pair's_order": {"agree": 1, "disagree": 0}}, "r²SCAN+rVV10 against r²SCAN": {"on_each_member's_sign": {"agree": 2, "disagree": 0}, "on_each_pair's_order": {"agree": 1, "disagree": 0}, "mean_difference": -0.04, "mean_absolute_difference_as_percent_of_the_mean_size": 2.7, "mean_absolute_difference_in_changes_between_members_as_percent_of_their_mean_size": 3.0}, "PBEsol against r²SCAN": {"on_each_member's_sign": {"agree": 2, "disagree": 0}, "on_each_pair's_order": {"agree": 1, "disagree": 0}, "mean_difference": -0.085, "mean_absolute_difference_as_percent_of_the_mean_size": 5.8, "mean_absolute_difference_in_changes_between_members_as_percent_of_their_mean_size": 1.5}, "RPBE against r²SCAN": {"on_each_member's_sign": {"agree": 2, "disagree": 0}, "on_each_pair's_order": {"agree": 1, "disagree": 0}, "mean_difference": 0.14, "mean_absolute_difference_as_percent_of_the_mean_size": 9.6, "mean_absolute_difference_in_changes_between_members_as_percent_of_their_mean_size": 14.9}}}]}